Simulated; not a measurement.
{"material": "R-3m NaTmS₂(0001) on P-3m1 Bi₄GeTe₇(0001)", "family": "junctions of semiconductors and insulators", "design": {"substrate": "Bi4GeTe7", "film": "NaTmS2", "fit": 1}, "method": "Our DFT code. r²SCAN+rVV10 with PAW at 480 eV and a dipole correction, on two stoichiometric slabs that meet at one interface, in vacuum. A metal's slab is about 12 Å thick, and another's about 18 to 22 Å, or less in the densest crystals. The learned potential PET-MAD, with D3, thins the strained film, relaxes each slab's far face, and searches the placings of a few stored endings. It moves a magnetic metal, and some other magnets, only as a whole, and those thin as a usual metal does. For up to three pairs of endings, DFT then relaxes up to 6 Å on each side of the interface, with the rest of the film rigid, and the same atoms of each slab alone. The values are those of the pair with the highest work of separation less the cost of its two cuts, which is the potential's less what the bare slabs gain in DFT. Band edges are the unstrained bulk crystals' in HSE06, plus spin–orbit shifts from r²SCAN in VASP where an element is as heavy as Cu (in a magnet, only with Se, Br, Te or I). They are lined up by the atoms' potentials in each slab's middle, and followed to the interface along any field there. Where a metal's carriers enter r²SCAN's own bands, they are read just behind the relaxed atoms. The crystals were relaxed once beforehand in VASP's r²SCAN+rVV10, and PET-MAD ranked their faces.", "check_against_measurements": {"summary": "The valence offsets were compared with published measurements on 103 pairs, whatever face was measured, and the conduction offsets on 40, many of them derived from measured gaps. They were 0.91 and 0.93 eV off (root mean square). Half of the valence offsets were within 0.38 eV, but 19 missed by over 1 eV, and the worst by 3.9 eV. Sorted afterwards, those with a face that is said to be made neutral by a partly filled plane, or with a warning of a field, did no better than predicting no change, and those with a gap of over 6 eV were about 1.2 eV off. The work and the dipole are unchecked. About a fifth of the library was added after this comparison: most of its magnets, ordered alloys and semimetals, every crystal of over 24 atoms, and those with Pr, Nd or a noble gas.", "properties": {"valence offset": {"bar": "missed, with a mean error in a change of 0.92 eV, against a bar of 0.35 and 1.76 for predicting no change", "least_change_taken_as_resolved": "0.95 eV"}, "conduction offset": {"bar": "missed, with a mean error in a change of 0.70 eV, against a bar of 0.35 and 1.42 for predicting no change", "least_change_taken_as_resolved": "0.95 eV"}}}, "known_limit": "Where our DFT code holds a lanthanide's 4f shell in the core, it uses pslibrary's PAW files with an added f projector. That projector was set by agreement with VASP, so a repeat in VASP isn't wholly independent.", "no_result": "The band edges of bulk Bi₄GeTe₇ couldn't be calculated, so no DFT was run on the interface. The electrons did not reach self-consistency.", "run_times": ["structure search with the learned potential PET-MAD and D3 (84 atoms): 134 s on 16 vCPUs (Intel Xeon).", "r²SCAN+rVV10 potentials and edges of a bulk crystal in our DFT code, 2 runs (4 to 12 atoms): 7 to 8 s each on 16 vCPUs (AMD EPYC, Intel Xeon).", "HSE06 band edges of a bulk crystal in our DFT code (12 atoms): 29 s on 16 vCPUs (AMD EPYC).", "HSE06 band edges of a bulk crystal in our DFT code (4 atoms): 19 s on 16 vCPUs (AMD EPYC)."]}